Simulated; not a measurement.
{"subject": "Segregation of Bi to the Σ17 (530)[001] symmetric tilt boundary of Mo (bcc)", "series": ["Guests at the Σ17 (530)[001] symmetric tilt boundary of Mo (bcc), in which the guest changes", "Bi at the grain boundaries of Mo (bcc), in which the boundary changes", "Bi at the Σ17 (530)[001] symmetric tilt boundary of bcc metals, in which the host changes"], "method": "Plane-wave PAW r²SCAN, at a cutoff of 450 eV, with no spin–orbit coupling, zero-point energy or entropy. The periodic cell has 144 sites and one guest for every 0.87 nm² of the boundary, 9.5 Å from its images. Its size is fixed, and its second boundary, whose atoms are held, is 13.2 Å away. The learned potential PET-MAD proposed forms at the boundary from 22 starts. r²SCAN relaxed 6 of those forms, mostly the likeliest to be lowest. The perfect crystal, in a cell of 128 sites, was searched likewise. The starts had the guest both on sites and in holes, and an atom that it replaces goes to the perfect crystal. A guest beside a vacancy wasn't tried, and a large one may lie lower there. Relaxations ran to 0.015 eV/Å, looser than the program's default, on 4 k-points with a Gaussian smearing of 0.25 eV. Each energy is a single point on 25 k-points, at a smearing of 0.15 eV, with a search for lower electronic states, extrapolated to no smearing. In those the program solves a few k-points and interpolates to the rest, which isn't its default, and the search's trials take a coarser mesh. The other cells' meshes are about as dense. The other methods are such single points on r²SCAN's lowest structures, scaled to their own volume of Mo: PBEsol (300 eV, lengths × 0.9932) and RPBE (300 eV, lengths × 1.008). Neighbours are an element's atoms up to 1.25 times as far as its nearest. A segregation energy is a form's energy less that of the guest's lowest form in the perfect crystal, so a negative one means that the boundary binds it. Whether the guest would dissolve or precipitate isn't tested.", "known_errors": "In our tests on 14 cases in metals, twice the area moved the lowest segregation energy by 0.04 eV on average (6% of the mean size, and at most 0.20 eV), and the change in the work of separation by 0.05 eV on average (5% of the mean size, and at most 0.39 eV). Harder searches on other potentials found a form over 0.05 eV lower, in the bulk or at the boundary, in none of 40 random cases, and on the faces in 1 of 40.", "lab_check": "This sort missed its lab check, of segregation energies in metals. Differences between guests' enthalpies in one metal were off by 0.43 eV, or 139% of their measured size. The median of three of our higher-energy boundaries stood for a polycrystal. Ours is the lowest site's energy at 0 K, while a measurement is made hot, and averages over many sites.", "clean_boundary": {"method": "r²SCAN", "crystal": "bcc", "sigma": 17, "disorientation_deg": 28.07, "energy_J_m2": 2.053, "excess_volume_A": 0.22, "work_of_separation_J_m2": 4.55, "roomiest_hole_radius_A": 2.0, "roomiest_hole_radius_in_the_bulk_A": 1.76, "repeat_in_coincidence_cells": 1, "found_by": "A search of 2,924 trials on interatomic potentials, ranked by the learned PET-MAD, varied the grains' slide, the boundary's number of atoms and its repeat, at the crystal's composition. r²SCAN relaxed the lowest candidates, and this is the lowest of those that ended soundly, or the simplest that ties with it."}, "in_the_perfect_crystal": [{"form": "in place of Mo", "r²SCAN": {"site_without_the_guest": {"neighbours": "14 Mo at a mean 2.91 Å", "Voronoi_volume_A3": 15.6}, "guest_to_neighbours_A": {"Mo": [2.82, 2.82, 2.82, 2.82, 2.82, 2.82, 2.82, 2.82, 3.16, 3.16, 3.16, 3.16, 3.16, 3.16]}, "guest_Voronoi_volume_A3": 16.9, "largest_move_of_the_host_A": 0.09, "guest_Bader_charge_e": -0.39}}], "at_the_boundary": [{"form": "in place of Mo, 0.7 Å from the plane (the roomiest site)", "such_places_per_nm2": 6.91, "r²SCAN": {"site_without_the_guest": {"neighbours": "13 Mo at a mean 2.99 Å", "Voronoi_volume_A3": 17.6}, "guest_to_neighbours_A": {"Mo": [2.79, 2.82, 2.83, 2.85, 2.88, 2.94, 3.13, 3.19, 3.2, 3.21, 3.27, 3.32, 3.37]}, "guest_Voronoi_volume_A3": 19.1, "largest_move_of_the_host_A": 0.21, "guest_Bader_charge_e": -0.31, "segregation_energy_eV": -1.43}}, {"form": "in place of Mo, 1.9 Å from the plane", "such_places_per_nm2": 6.91, "r²SCAN": {"site_without_the_guest": {"neighbours": "14 Mo at a mean 2.96 Å", "Voronoi_volume_A3": 16.7}, "guest_off_that_site_A": 0.32, "guest_to_neighbours_A": {"Mo": [2.77, 2.8, 2.84, 2.87, 2.88, 2.97, 3.03, 3.12, 3.18, 3.18, 3.2, 3.36, 3.45, 3.45]}, "guest_Voronoi_volume_A3": 18.9, "largest_move_of_the_host_A": 0.41, "guest_Bader_charge_e": -0.32, "segregation_energy_eV": -1.31}}, {"form": "in place of Mo, 3.0 Å from the plane", "such_places_per_nm2": 6.91, "r²SCAN": {"site_without_the_guest": {"neighbours": "14 Mo at a mean 2.93 Å", "Voronoi_volume_A3": 16.2}, "guest_to_neighbours_A": {"Mo": [2.78, 2.82, 2.85, 2.9, 2.92, 2.94, 2.97, 2.99, 3.04, 3.17, 3.2, 3.32, 3.39, 3.39]}, "guest_Voronoi_volume_A3": 18.5, "largest_move_of_the_host_A": 0.55, "guest_Bader_charge_e": -0.35, "segregation_energy_eV": -0.97}}, {"form": "in place of Mo, 0.5 Å from the plane", "such_places_per_nm2": 6.91, "r²SCAN": {"site_without_the_guest": {"neighbours": "8 Mo at a mean 2.73 Å", "Voronoi_volume_A3": 15.9}, "guest_to_neighbours_A": {"Mo": [2.63, 2.63, 2.86, 2.89, 2.91, 2.92, 2.94, 3.02, 3.09, 3.13, 3.21, 3.25]}, "guest_Voronoi_volume_A3": 17.9, "largest_move_of_the_host_A": 0.41, "guest_Bader_charge_e": -0.5, "segregation_energy_eV": -0.69}}, {"form": "in place of Mo, 1.6 Å from the plane (the tightest site)", "such_places_per_nm2": 6.91, "r²SCAN": {"site_without_the_guest": {"neighbours": "8 Mo at a mean 2.71 Å", "Voronoi_volume_A3": 15.4}, "guest_to_neighbours_A": {"Mo": [2.61, 2.67, 2.79, 2.83, 2.84, 2.86, 2.96, 3.02, 3.08, 3.16, 3.21]}, "guest_Voronoi_volume_A3": 17.3, "largest_move_of_the_host_A": 0.28, "guest_Bader_charge_e": -0.44, "segregation_energy_eV": -0.34}}, {"form": "in place of Mo, 2.6 Å from the plane", "such_places_per_nm2": 6.91, "r²SCAN": {"site_without_the_guest": {"neighbours": "12 Mo at a mean 2.85 Å", "Voronoi_volume_A3": 15.5}, "guest_to_neighbours_A": {"Mo": [2.66, 2.74, 2.76, 2.82, 2.83, 2.85, 2.89, 2.95, 3.07, 3.1, 3.16, 3.19]}, "guest_Voronoi_volume_A3": 17.0, "largest_move_of_the_host_A": 0.17, "guest_Bader_charge_e": -0.4, "segregation_energy_eV": -0.22}}], "lowest_form": {"segregation_energy_eV": {"r²SCAN": -1.43, "PBEsol": -1.41, "RPBE": -1.42}, "agreement": "The methods agree on the sign. In r²SCAN, PBEsol and RPBE the boundary binds the guest. They span 0.02 eV, or 1% of the largest."}, "cohesion": {"method": "The cell is parted at the weakest cut that was found for the clean boundary (others may be as weak) by 13 Å of vacuum, with a dipole correction, and relaxed. The change in the work of separation is the guest's energy on the faces less that in its lowest form at the boundary (Rice and Wang's measure), so a positive one strengthens it and a negative one embrittles it. This is ideal brittle parting, with no plasticity, and it matters only as far as the guest gathers there. r²SCAN relaxed 4 of the potential's forms on the faces.", "lab_check": "This sort passed its lab check, of the sign of a guest's effect on cohesion in metals. Most of those measurements are loose, and the size of the change is unchecked.", "with_the_guest_in_its_lowest_form_on_or_just_under_either_face": {"form": "added, 0.9 Å beyond the outermost plane of a face", "r²SCAN": {"guest_to_neighbours_A": {"Mo": [2.9, 2.91, 3.0, 3.0, 3.14, 3.35]}, "largest_move_of_the_host_A": 0.12, "guest_Bader_charge_e": -0.42, "change_in_work_function_eV": 0.04, "segregation_energy_eV": -4.84}, "change_in_work_of_separation_eV_per_guest": {"r²SCAN": -3.41, "PBEsol": -3.22, "RPBE": -3.21}, "at_this_coverage": {"r²SCAN": {"J_m2": -0.63, "percent_of_the_clean_work": -13.8}}, "agreement": "The methods agree on the sign. In r²SCAN, PBEsol and RPBE it lowers the work of separation of the boundary. They span 0.20 eV, or 6% of the largest."}, "with_the_guest_left_where_that_cut_finds_it": {"form": "in place of Mo, 0.2 Å beyond the outermost plane of a face", "r²SCAN": {"site_without_the_guest": {"neighbours": "10 Mo at a mean 2.84 Å"}, "guest_off_that_site_A": 0.67, "guest_to_neighbours_A": {"Mo": [2.99, 2.99, 3.01, 3.01, 3.21, 3.21, 3.24, 3.24, 3.42, 3.66]}, "largest_move_of_the_host_A": 0.47, "guest_Bader_charge_e": -0.38, "change_in_work_function_eV": -0.11, "segregation_energy_eV": -3.71}, "change_in_work_of_separation_eV_per_guest": {"r²SCAN": -2.29, "PBEsol": -2.16, "RPBE": -2.16}, "at_this_coverage": {"r²SCAN": {"J_m2": -0.42, "percent_of_the_clean_work": -9.3}}, "agreement": "The methods agree on the sign. In r²SCAN, PBEsol and RPBE it lowers the work of this parting, which isn't the easiest. They span 0.13 eV, or 6% of the largest."}}, "structure": {"about": "The lowest form at the boundary, relaxed in r²SCAN, in Å, from the guest outwards. The boundary is normal to z.", "cell": [[9.452, 0.0, 0.0], [4.726, 9.186, 0.0], [0.0, 0.0, 26.369]], "atoms": "Bi 0.00 0.00 0.00; Mo 1.20 -2.29 -1.06; Mo -1.60 2.33 0.03; Mo -0.70 -2.50 1.13; Mo 1.65 2.33 0.05; Mo -1.10 0.18 2.66; Mo 1.41 0.48 -2.53; Mo -1.78 0.48 -2.53; Mo -2.00 -2.26 -1.02; Mo 3.20 0.02 -0.09; Mo -3.21 0.03 -0.22; Mo 0.42 2.37 2.21; Mo 2.08 0.21 2.57; Mo -0.17 2.65 -2.07; Mo -0.28 -1.67 -3.11; Mo 2.43 -2.41 1.10; Mo 0.66 -1.96 3.20; Mo -2.73 2.31 2.19; Mo 2.99 2.65 -2.05; Mo -2.50 -1.96 3.21; Mo 2.89 -1.66 -3.08; Mo -0.34 -4.40 -1.40; Mo -3.87 -2.37 1.12; Mo -3.33 2.68 -2.04; Mo -0.23 1.01 -4.69; Mo 3.58 2.36 2.19; Mo 0.54 0.72 4.78; Mo -3.42 -1.67 -3.09; Mo -4.26 0.19 2.52; Mo 4.54 0.46 -2.50; Mo 4.75 2.18 0.03; Mo -1.04 2.93 4.24; Mo -2.30 -4.56 1.29; Mo 1.34 3.19 -4.15; Mo 1.31 -3.86 -3.63; Mo -2.61 0.72 4.78; Mo 1.34 -1.14 -5.24; Mo -1.81 3.19 -4.15; Mo 2.12 2.93 4.24; Mo -1.00 -1.43 5.32; Mo -1.84 -3.86 -3.61; Mo -0.94 -4.15 3.66; Mo 2.92 1.01 -4.68; Mo -5.10 -2.23 -1.01; Mo -1.82 -1.14 -5.24; Mo -3.49 -4.36 -1.36; Mo -3.38 1.02 -4.67; Mo 2.16 -1.43 5.30; Mo 2.21 -4.15 3.64; Mo 3.69 0.72 4.75; Mo -0.24 -3.30 -5.76; Mo -5.66 -1.96 3.18; Mo -4.09 -4.14 3.64; Mo 0.58 -3.59 5.84; Mo -4.15 -1.43 5.29; Mo 4.49 3.18 -4.15; Mo -1.01 1.28 6.91; Mo 1.34 1.56 -6.83; Mo -5.45 -4.56 1.27; Mo -1.80 1.56 -6.83; Mo 2.91 -3.30 -5.75; Mo -4.99 -3.86 -3.60; Mo 0.57 3.45 6.38; Mo -4.97 -1.14 -5.23; Mo -2.57 -3.59 5.84; Mo -0.23 3.73 -6.31; Mo 5.59 4.57 1.26; Mo 2.14 1.28 6.90; Mo 5.27 2.92 4.23; Mo -0.24 -0.60 -7.39; Mo -3.39 -3.30 -5.76; Mo 0.57 -0.88 7.46; Mo -2.58 3.44 6.38; Mo 2.92 3.72 -6.31; Mo -2.58 -0.88 7.46; Mo 2.91 -0.60 -7.39; Mo -6.64 -4.37 -1.38; Mo -3.39 -0.60 -7.38; Mo 3.72 3.44 6.38; Mo 4.50 1.56 -6.84; Mo 3.72 -0.88 7.46; Mo 1.34 -2.76 -7.92; Mo -1.81 -2.76 -7.92; Mo -1.01 -3.05 7.99; Mo 5.29 1.28 6.91; Mo 2.15 -3.05 7.99; Mo -5.72 -3.59 5.84; Mo -0.20 2.08 -8.97; Mo 0.56 1.83 9.07; Mo -1.02 3.99 8.54; Mo -4.16 -3.04 7.99; Mo 6.07 3.72 -6.31; Mo 1.37 4.28 -8.44; Mo -2.59 1.83 9.07; Mo -1.79 4.28 -8.44; Mo -0.99 -0.32 9.59; Mo 1.28 -0.04 -9.58; Mo 2.14 3.99 8.54; Mo 2.95 2.08 -8.97; Mo -4.96 -2.76 -7.92; Mo -1.87 -0.04 -9.58; Mo -3.35 2.08 -8.97; Mo 2.17 -0.32 9.59; Mo 3.71 1.82 9.07; Mo -0.30 -2.24 -10.04; Mo 0.60 -2.52 10.13; Mo -4.14 -0.32 9.60; Mo 4.52 4.28 -8.44; Mo 4.43 -0.04 -9.58; Mo 2.85 -2.24 -10.03; Mo -2.56 -2.52 10.13; Mo 5.29 3.99 8.54; Mo -3.45 -2.24 -10.03; Mo 1.50 2.66 -11.00; Mo -1.66 2.66 -11.00; Mo -1.08 2.35 11.18; Mo 2.07 2.35 11.19; Mo 1.45 -4.39 -10.66; Mo -1.70 -4.39 -10.66; Mo 0.50 4.55 10.73; Mo 0.67 0.20 11.81; Mo -5.71 -2.52 10.12; Mo -0.54 0.42 -11.96; Mo -2.49 0.20 11.81; Mo 3.65 4.54 10.73; Mo 4.65 2.66 -11.00; Mo 2.61 0.42 -11.96; Mo 1.09 -1.78 -12.09; Mo -0.87 -1.94 12.15; Mo -2.06 -1.78 -12.09; Mo 3.82 0.20 11.81; Mo -4.85 -4.39 -10.66; Mo 2.28 -1.94 12.15; Mo -3.69 0.42 -11.96; Mo 5.22 2.35 11.18; Mo -4.02 -1.94 12.15; Mo -5.21 -1.78 -12.09; Mo 0.30 2.81 -13.13; Mo 6.81 4.55 10.73; Mo -2.85 2.81 -13.13; Mo 0.25 -4.17 13.11; Mo 3.45 2.81 -13.13; Mo -2.90 -4.17 13.11; Mo -6.05 -4.17 13.11"}, "run_times": ["relaxations with the learned potential PET-MAD, which propose the guest's sites, 3 runs (128 to 144 atoms): 125 to 196 s each on 16 vCPUs (AMD EPYC, Intel Xeon).", "r²SCAN relaxation, 13 runs (128 to 144 atoms): 174 to 553 s each on 8 vCPUs (AMD EPYC, Intel Xeon).", "r²SCAN single point, with a search for lower electronic states, in the DFT code, 9 runs (128 to 144 atoms): 340 to 1,396 s each on 16 vCPUs (AMD EPYC, Intel Xeon, Intel Xeon 6975P-C).", "PBEsol stresses of the perfect crystal, for its lattice, in the DFT code (1 atoms): 5 s on 16 vCPUs (AMD EPYC).", "PBEsol single point, with a search for lower electronic states, in the DFT code, 2 runs (128 atoms): 144 to 268 s each on 16 vCPUs (AMD EPYC, Intel Xeon).", "RPBE stresses of the perfect crystal, for its lattice, in the DFT code (1 atoms): 4 s on 16 vCPUs (AMD EPYC).", "RPBE single point, with a search for lower electronic states, in the DFT code, 2 runs (128 atoms): 100 to 184 s each on 16 vCPUs (AMD EPYC).", "PBEsol single point, with a search for lower electronic states, in the DFT code, 3 runs (144 to 145 atoms): 22 to 34 s each on one H100.", "PBEsol single point, with a search for lower electronic states, in the DFT code, 2 runs (144 atoms): 24 to 26 s each on one H200.", "RPBE single point, with a search for lower electronic states, in the DFT code, 3 runs (144 to 145 atoms): 25 to 35 s each on one H100.", "RPBE single point, with a search for lower electronic states, in the DFT code, 2 runs (144 atoms): 29 to 32 s each on one H200.", "r²SCAN relaxation, in which at least one calculation stopped for want of memory: 581 s on 8 vCPUs (AMD EPYC).", "r²SCAN relaxation (144 atoms): 20 s on one H200.", "r²SCAN relaxation, 6 runs (144 to 145 atoms): 16 to 24 s each on one H100.", "r²SCAN single point, with a search for lower electronic states, in the DFT code (144 atoms): 78 s on one H200.", "r²SCAN single point, with a search for lower electronic states, in the DFT code, 3 runs (144 to 145 atoms): 85 to 94 s each on one H100."]}